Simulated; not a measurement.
{"formula": "Ra2AlH7", "space_group": "C2/c", "property": "Bader charges", "method": {"name": "r²SCAN, with Bader's analysis of the density", "program": "our DFT code", "known_error": "In our tests on over 100 crystals, our DFT code's and VASP's mean charges of an element differed by 0.01 e in the median, and by about 0.3 e at most, in perchlorates, where our DFT code's match a calculation with all the electrons."}, "notes": ["Sites are numbered by element in the order of the structure's list, and are given only where an element's atoms differ by 0.05 e or more.", "A Bader charge is not an oxidation state: in a salt it's usually smaller, and in an alloy it also counts how the atoms share the space.", "Our own script averages the atoms' charges, and gives any maximum of the density on a bond between two like atoms of a non-metal or metalloid to those atoms.", "The values leave out spin–orbit coupling.", "The remaining notes are on the crystal's structure and ground state.", "Nearly all the compounds of Ra from which the hull is built are copies of like elements' compounds, so a missing competing phase is likelier than usual.", "The gap in r²SCAN is typically 20 to 30% too narrow, by our tests."], "structure": {"cell": {"a": 14.609, "b": 10.502, "c": 8.81, "beta": 114.7}, "sites": [["Ra", "8f", 0.0937, 0.1633, 0.0187], ["Ra", "8f", 0.1448, 0.4247, 0.4779], ["Al", "8f", 0.1763, 0.1438, 0.7025], ["H", "8f", 0.0566, 0.3961, 0.125], ["H", "8f", 0.085, 0.0456, 0.7199], ["H", "8f", 0.1045, 0.1478, 0.4855], ["H", "8f", 0.1044, 0.2759, 0.7212], ["H", "8f", 0.2364, 0.2565, 0.324], ["H", "8f", 0.2408, 0.0079, 0.6882], ["H", "8f", 0.2472, 0.1451, 0.9171]], "relaxed_in": "r²SCAN", "starting_structure": "a guess, made by putting other elements into another crystal's structure, with its cell estimated from like compounds, by learned potentials and a fit to DFT's volumes"}, "values": {"mean_charges_e": {"Ra": 1.51, "Al": 2.34, "H": -0.77}, "charges_of_unlike_sites_e": {"H1": -0.73, "H2": -0.77, "H3": -0.77, "H4": -0.77, "H5": -0.78, "H6": -0.78, "H7": -0.77}, "mean_basin_volumes_Å3": {"Ra": 31.1, "Al": 4.5, "H": 12.4}}, "ground_state": {"method": "r²SCAN", "program": "our DFT code", "energy_above_hull_meV_per_atom": 0, "magnetic_order": "none"}, "run_times": {"this_property": ["Our DFT code, r²SCAN single point with Bader charges (40 atoms, 75 k-points): 28 s on 16 vCPUs (Intel Xeon)."]}}